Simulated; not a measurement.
{"material": "P4/mmm MnPt(101) on R3m MoS₂(0001)", "family": "metals on semiconductors and insulators", "design": {"substrate": "MoS2 R3m", "film": "MnPt", "fit": 1}, "method": "One abrupt interface between two stoichiometric slabs in vacuum, at 0 K, with the film strained to the substrate. Indices are on the axes of each space group's standard setting. Each crystal was relaxed beforehand in r²SCAN+rVV10 in VASP. The learned potential PET-MAD ranked its faces and endings, and with D3 chose the arrangement, and but for magnetic metals and some other magnets set the film's thinning and inner displacements and each slab's far face, which DFT holds as they are. r²SCAN+rVV10 in our DFT code (PAW, 480 eV, dipole correction) relaxed up to 6 Å on each side of the interface, and the same atoms of each slab alone, for up to three pairs of endings. The values are those of the pair with the highest work of separation less the cost of its two cuts, which is the potential's less what the bare slabs gain in DFT. Band edges are those of the unstrained bulk crystals in HSE06, plus any spin–orbit shift from r²SCAN in VASP, lined up by the atoms' potentials in each slab's middle, and followed to the interface along any field there.", "check_against_measurements": {"summary": "The barriers were compared with published measurements on 249 pairs, whatever face was measured and with a pair's two barriers related by its measured gap, and were 0.45 eV off for electrons and 0.53 for holes (root mean square), with the largest misses on wide gaps. Their differences between two substrates under one metal beat predicting none, though for electrons only narrowly without the gaps of over 5 eV, but those between two metals on one substrate didn't: they were 0.44 eV off against 0.38, though 70% of those measured at 0.2 eV or more had the right sign. The works were compared with those of 62 pairs, mostly from liquid drops on ceramics or glass and then raised by 28% (the median by which the solid metals' calculated surface energies exceed their liquids' measured surface tensions), and were 0.76 J/m² too high on average, most of all on nitrides, SiC and diamond, and their differences were worse than predicting none (1.04 against 0.54 J/m²). The dipole is unchecked. Where two metals' barriers were calculated to differ by 0.65 eV or more, the measured difference was typically a third of that, so a ranking of metals is the calculation's, and may not hold in real contacts. The 25 electron barriers that were calculated at 0.6 eV or less, with 1.5 eV or more for holes, were 0.5 eV too low on average. About a fifth of the library was added after this comparison: most of its magnets, ordered alloys and semimetals, every crystal of over 24 atoms, and those with Pr, Nd or a noble gas. Eleven electron barriers with those metals, seven of them Cr's, were then 0.77 eV off, or 0.43 without Cr on BN, which was 2.2 eV too low. Three more were stopped unfinished.", "properties": {"electron barrier": {"bar": "missed, with an error in a change of substrate of 0.63 eV, against a bar of 0.40 and 1.31 for predicting no change", "least_change_taken_as_resolved": "0.65 eV"}, "hole barrier": {"bar": "missed, with an error in a change of substrate of 0.80 eV, against a bar of 0.40 and 1.71 for predicting no change", "least_change_taken_as_resolved": "0.8 eV"}}, "failed": {"a barrier's change between two metals on one substrate": "an error of 0.44 eV, against a bar of 0.40 and 0.38 for predicting no change", "work of separation": "an error in a change of 1.04 J/m², against a bar of 0.45 and 0.54 for predicting no change"}}, "known_limit": "Against measurements of liquid metals on crystals with a gap, this method's works of separation did worse than predicting no change. They are those of ideal, clean faces, and can be many times the measured ones, above all on diamond, SiC and nitrides. Our DFT code often warns that a k-mesh, which is shifted off Γ, lacks the crystal's symmetry. For 107 bulk crystals with that warning, the HSE06 gaps were within 0.1 eV of VASP's. Its effect on the slabs is untested.", "warnings": ["r²SCAN often makes a magnetic metal's moments too large, as it may MnPt's.", "Nothing tests how far the two crystals would react in time, or whether this interface could be grown. Other faces, endings or oxygen contents can give very different values."], "substrate": {"formula": "MoS2", "space_group": "R3m", "lattice_lengths_A": [3.178, 3.178, 18.608], "face": "(0001)", "cells_in_the_ending": 1, "outer_planes_before_relaxing": "S, Mo at 1.6 Å", "on_the_relaxed_bare_face": "each element's outermost atom lies at a depth of 0.0 Å for S and 1.6 Å for Mo", "hse06_gap_eV": 1.41, "r2scan_rvv10_gap_without_spin_orbit_coupling_eV": 1.02, "spin_orbit_coupling_included": true, "bare_ionisation_energy_eV": 5.74, "bare_electron_affinity_eV": 4.32}, "film": {"formula": "MnPt", "space_group": "P4/mmm", "lattice_lengths_A": [2.826, 2.826, 3.649], "face": "(101)", "cells_in_the_ending": 1, "outer_planes_before_relaxing": "Mn₂Pt₂, Mn₂Pt₂ at 2.2 Å", "on_the_relaxed_bare_face": "each element's outermost atom lies at a depth of 0.0 Å for Mn and 0.1 Å for Pt", "note": "The lattice lengths are the unstrained crystal's, and the bare levels the strained film's.", "bare_work_function_eV": 5.01}, "fit": "1 cell of MnPt(101) on 3 of MoS₂(0001), with [11-1] along [10-10], in 26.2 Å² and 60 atoms; the film is strained by +3.3% and −2.6% in the plane and −0.4% along its normal", "values": {"electron_barrier_eV": 0.6, "hole_barrier_eV": 0.81, "work_of_separation_J_per_m2": 0.97, "shortest_distance_across_A": 2.43, "interface_dipole_eV": 0.09}, "standard_errors": {}, "definitions": {"electron_barrier_eV": "The substrate's conduction edge less the Fermi level.", "hole_barrier_eV": "The Fermi level less the substrate's valence edge.", "work_of_separation_J_per_m2": "The energy to part the interface into two relaxed slabs, with the film still strained.", "shortest_distance_across_A": "The shortest distance between an atom of the substrate and one of the film.", "interface_dipole_eV": "How far joining raises the film's levels against the substrate's, from where a common vacuum level puts them."}, "search": ["the learned potential PET-MAD, with D3's dispersion, relaxed 32 placings, and has a work of separation of 1.40 J/m² for this one", "MoS₂ ends, before relaxing and in one cell of its face, in S, Mo at 1.6 Å", "MnPt ends, before relaxing and in one cell of its face, in Mn₂Pt₂, Mn₂Pt₂ at 2.2 Å", "MnPt's (101) is (111) on the fcc-like axes that are often used for it", "the potential has no spin, and was given V in place of Mn", "in the search, magnetic MnPt kept its bulk's structure throughout"], "other_endings": [], "bonding": "shortest distance across 2.43 Å (Pt–S, the film's atom first); contacts within 1.17 times their covalent radii and 0.7 Å of both atoms' shortest: Pt–S 3.8 per nm² at 2.43 Å, Mn–S 3.8 per nm² at 2.73 Å", "magnetism": ["bulk MnPt is antiferromagnetic, with 4.0 µB on Mn, which came lowest from 6 collinear starts in VASP's r²SCAN before it was relaxed, by 72 meV for each magnetic atom; longer and non-collinear orders weren't tried, and the real crystal's may differ", "in our DFT code's spheres, which differ from VASP's, its magnetic atoms nearest the interface have 4.1 to 4.2 µB on Mn, against 4.2 µB on Mn at the bare face; inside the slab they have 4.0 µB on Mn", "MnPt's cells are counted as magnetic ones, and its slab's moments needn't cancel", "with spins started as in the bulk, the joined cell has 0.0 µB, and its parts 0.0"], "moments_of_the_structures_atoms_bohr_magnetons": [0.0, -0.0, 0.0, 0.0, -0.0, 0.0, 0.0, -0.0, -0.0, -0.0, -0.0, -0.0, 0.0, -0.0, 0.0, -0.0, -0.0, 0.0, 0.0, 0.0, 0.0, 0.0, -0.0, -0.0, 0.0, -0.0, 0.0, -0.0, 0.0, -0.0, -0.0, 0.0, -0.0, 0.0, 0.01, 0.0, 4.16, 0.0, -4.16, -0.0, 4.03, -0.0, -4.03, 0.0, 4.0, 0.0, -4.0, -0.0, 4.0, -0.0, -4.0, 0.0, 3.95, 0.01, -3.96, 0.0, 4.14, 0.0, -4.15, 0.01], "structure": {"cell_A": [[0.0, 5.504, 0.0], [-4.766, -2.752, 0.0], [0.0, 0.0, 48.0]], "symbols": "S Mo S S Mo S S Mo S S Mo S S Mo S S Mo S S Mo S S Mo S S Mo S S Mo S S Mo S S Mo S Mn Pt Mn Pt Mn Pt Mn Pt Mn Pt Mn Pt Mn Pt Mn Pt Mn Pt Mn Pt Mn Pt Mn Pt", "substrate_atoms": 36, "positions_from_the_learned_potential_A": [[-1.59, 0.93, 6.57], [-1.59, 2.76, 8.13], [-1.59, 0.93, 9.68], [-3.18, 0.0, 12.72], [-3.18, 1.83, 14.27], [-3.18, 0.0, 15.82], [-3.18, 1.83, 18.92], [-1.59, 0.92, 20.47], [-3.18, 1.83, 22.03], [-1.59, 0.91, 25.01], [-1.54, 2.72, 26.56], [-1.59, 0.9, 28.27], [-3.18, -1.83, 6.57], [-3.18, 0.01, 8.13], [-3.18, -1.82, 9.68], [-0.0, 0.0, 12.72], [-0.0, 1.83, 14.27], [-4.77, -2.75, 15.82], [-4.77, -0.92, 18.92], [-3.18, -1.83, 20.47], [-4.77, -0.92, 22.03], [-3.17, 3.67, 25.02], [-3.18, 0.03, 26.57], [-3.16, 3.65, 28.01], [-0.0, 3.68, 6.57], [-0.0, 0.01, 8.13], [-0.0, 3.68, 9.68], [-1.59, 2.75, 12.72], [-1.59, 4.59, 14.27], [-1.59, 2.75, 15.82], [-1.59, 4.59, 18.92], [-0.0, 3.67, 20.47], [-1.59, 4.59, 22.03], [-4.76, 0.92, 25.01], [-0.02, -0.01, 26.56], [-4.76, 0.93, 28.28], [-0.34, 0.01, 41.43], [-0.34, 2.76, 41.43], [-2.73, 1.38, 41.43], [-2.73, -1.37, 41.43], [-1.83, 2.93, 39.2], [-1.83, 0.18, 39.2], [-4.22, -1.2, 39.2], [-4.22, 1.56, 39.2], [-3.32, 0.35, 36.98], [-3.32, 3.1, 36.98], [-0.94, 4.48, 36.98], [-0.94, 1.73, 36.98], [-0.05, 0.52, 34.75], [-0.05, 3.28, 34.75], [-2.43, 1.9, 34.75], [-2.43, -0.85, 34.75], [-1.54, 3.45, 32.53], [-1.54, 0.69, 32.53], [-3.92, -0.68, 32.53], [-3.92, 2.07, 32.53], [-3.03, 0.87, 30.3], [-3.03, 3.62, 30.3], [-0.64, 4.99, 30.3], [-0.64, 2.24, 30.3]], "relaxed_positions_A": [[-1.59, 0.93, 6.57], [-1.59, 2.76, 8.13], [-1.59, 0.93, 9.68], [-3.18, 0.0, 12.72], [-3.18, 1.83, 14.27], [-3.18, 0.0, 15.82], [-3.18, 1.83, 18.92], [-1.59, 0.92, 20.47], [-3.18, 1.83, 22.03], [-1.65, 0.87, 25.12], [-1.66, 2.72, 26.66], [-1.67, 0.88, 28.24], [-3.18, -1.83, 6.57], [-3.18, 0.01, 8.13], [-3.18, -1.82, 9.68], [0.0, 0.0, 12.72], [0.0, 1.83, 14.27], [-4.77, -2.75, 15.82], [-4.77, -0.92, 18.92], [-3.18, -1.83, 20.47], [-4.77, -0.92, 22.03], [-3.25, 3.62, 25.11], [-3.25, -0.06, 26.67], [-3.21, 3.63, 28.26], [-0.0, 3.68, 6.57], [-0.0, 0.01, 8.13], [-0.0, 3.68, 9.68], [-1.59, 2.75, 12.72], [-1.59, 4.59, 14.27], [-1.59, 2.75, 15.82], [-1.59, 4.59, 18.92], [0.0, 3.67, 20.47], [-1.59, 4.59, 22.03], [-4.83, 0.88, 25.11], [-0.05, -0.04, 26.67], [-4.84, 0.85, 28.24], [-0.17, 0.25, 41.83], [-0.17, 3.0, 41.83], [-2.55, 1.63, 41.83], [-2.55, -1.12, 41.83], [-1.66, 3.18, 39.6], [-1.66, 0.42, 39.6], [-4.04, -0.95, 39.6], [-4.04, 1.8, 39.6], [-3.15, 0.59, 37.37], [-3.15, 3.35, 37.37], [-0.77, 4.72, 37.37], [-0.77, 1.97, 37.37], [0.09, 0.7, 35.15], [0.09, 3.45, 35.15], [-2.29, 2.08, 35.15], [-2.29, -0.67, 35.16], [-1.46, 3.57, 32.91], [-1.44, 0.79, 32.93], [-3.81, -0.57, 32.91], [-3.83, 2.17, 32.92], [-2.9, 0.94, 30.67], [-2.98, 3.67, 30.68], [-0.58, 5.06, 30.68], [-0.54, 2.35, 30.79]], "largest_force_eV_per_A": 0.042}, "run_times": ["structure search with the learned potential PET-MAD and D3 (60 atoms): 103 s on 16 vCPUs (AMD EPYC).", "r²SCAN+rVV10 potentials and edges of a bulk crystal in our DFT code (3 atoms): 9 s on 16 vCPUs (AMD EPYC).", "HSE06 band edges of a bulk crystal in our DFT code (3 atoms): 17 s on 16 vCPUs (AMD EPYC).", "r²SCAN+rVV10 relaxation of a slab in our DFT code, 3 runs (24 to 60 atoms): 31 to 1,000 s each on 16 vCPUs (AMD EPYC, Intel Xeon).", "r²SCAN+rVV10 single point of a slab in our DFT code (60 atoms): 496 s on 60 vCPUs (Intel Xeon).", "r²SCAN+rVV10 single point of a slab in our DFT code, 2 runs (24 to 36 atoms): 35 to 103 s each on 16 vCPUs (AMD EPYC, Intel Xeon)."]}